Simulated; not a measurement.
{"property": "ideal tensile strength", "host": "Ru", "host_structure": "fcc", "load": "tension along [1 1 1]", "hydrostatic_pressure_GPa": -2, "series": ["The ideal strength of fcc Ru in tension along [1 1 1], by pressure"], "definition": "The crystal is stretched along [1 1 1], which is z, with its atoms and the other five stresses relaxed. The x axis is along [1 -1 0]. The pressure, which is negative in tension, is applied first and kept. Strains are from that state, and stresses are beyond it. The ideal strength is the first peak of the true stress against the engineering strain, along a path that keeps the cell's periodicity and the symmetry that the load leaves. It is an upper bound for a crystal with no defects, and real ones usually fail far below it.", "method": "r²SCAN, PBEsol and RPBE each relaxed the crystal and followed its own path, in VASP 6.6.1 (a patched build), in a cell of 1 atom with 19,683 k-points and Methfessel–Paxton smearing of 0.16 eV. All values are from plane waves to 600 eV and the PAW dataset Ru_sv_GW. Stresses were corrected for the basis's Pulay stress. An optimiser of ours relaxed whatever the load's symmetry leaves free, until what was left should change the stress by about 1% or 0.02 GPa, though a point, even the peak, can be some 6% high where the crystal is about to give way. The highest point was then nudged, within that symmetry, and relaxed again more tightly. A fall of under 2% or 0.12 GPa isn't counted as a peak. The peak is the highest calculated point, so its strain can be off by half a step, and its stress can be about 2% low. The runs had no spin, and at the highest stress a start from parallel moments found no lower state. r²SCAN's path was tested near its highest stress, and further back if it was unstable there. The test took the phonons by finite displacements (Phonopy), at the 32 wavevectors of a supercell of 32 atoms with 250 k-points, and long waves in every direction from the elastic constants under that stress. It misses instabilities at other wavevectors, and any that has healed by that strain. Wavevectors are in the conventional cell's reciprocal vectors. There is no spin–orbit coupling, zero-point motion or temperature.", "known_errors": "Values of this sort haven't been checked against measurements. In a sample of cases, a finer k-mesh with less smearing moved most peaks by under 1%, but several metals' by up to 7%. Where a curve pauses, the mesh can also decide whether that pause counts as the first peak, and so change the value severalfold. Single points in a second code, our DFT code, on the same structures gave most peak stresses within 2%, and all over 1 GPa within 6%. A metal's first slope is less certain than its peak. ", "peak_stress_GPa": {"r2SCAN": 50.3, "PBEsol": 52.8, "RPBE": 44.3}, "agreement": "The methods span 8.5 GPa, or 17% of their mean size.", "strain_at_the_peak_percent": {"r2SCAN": 17.5, "PBEsol": 20.0, "RPBE": 17.5}, "how_the_path_ends": {"r2SCAN, PBEsol and RPBE": "The stress passes through a smooth peak."}, "earlier_instability": "In r²SCAN the path becomes unstable at about 3.3% strain and 17.4 GPa, which is 35% of its highest stress, by a soft phonon at q = (1, 0, 0). Beyond that the crystal would leave this path. It may fail there, or turn into a less symmetric form that carries more, which wasn't followed.", "unstrained_crystal": {"space_group": "Fm-3m (225)", "conventional_cell_to_which_the_indices_refer": {"r2SCAN": {"a_ang": 3.793}, "PBEsol": {"a_ang": 3.777}, "RPBE": {"a_ang": 3.838}}, "structure_r2SCAN": {"cell_ang": [[-1.341, -0.774, 2.19], [1.341, -0.774, 2.19], [0.0, 1.548, 2.19]], "atoms_ang": ["Ru 0.000 0.000 0.000"]}}, "path_r2SCAN": {"columns": ["strain_percent", "stress_GPa", "enthalpy_meV_per_atom", "volume_change_percent", "strain_along_x_percent", "strain_along_y_percent", "the_Ru–Ru_bond_that_stretches_most_ang"], "rows": ["0.0 | 0.0 | 0.0 | 0.0 | 0.0 | 0.0 | 2.682", "1.0 | 5.78 | 2.4 | 0.6 | -0.2 | -0.2 | 2.698", "2.5 | 13.9 | 14.8 | 1.6 | -0.4 | -0.4 | 2.723", "5.0 | 25.4 | 56.3 | 3.3 | -0.8 | -0.8 | 2.765", "7.5 | 34.7 | 119.3 | 5.1 | -1.1 | -1.1 | 2.808", "10.0 | 41.6 | 198.7 | 7.0 | -1.4 | -1.4 | 2.852", "12.5 | 46.4 | 289.7 | 8.7 | -1.7 | -1.7 | 2.896", "15.0 | 49.2 | 387.8 | 10.4 | -2.0 | -2.0 | 2.94", "17.5 | 50.3 | 489.3 | 12.1 | -2.3 | -2.3 | 2.984", "20.0 | 50.3 | 591.3 | 13.8 | -2.6 | -2.6 | 3.029", "22.5 | 49.2 | 691.5 | 15.5 | -2.9 | -2.9 | 3.075"]}, "tests_of_stability_r2SCAN": {"columns": ["strain_percent", "lowest_phonon", "stiffness_of_the_softest_long_wave_GPa"], "rows": ["2.5 | 1.23 THz at q = (1, 0, 0) | 112.6", "5.0 | 1.86i THz at q = (1, 0, 0) | 94.8", "10.0 | 4.43i THz at q = (1, 0, 0) | 59.5", "15.0 | 5.35i THz at q = (1, 0, 0) | 45.2"]}, "path_PBEsol_strain_percent_and_stress_GPa": "0.0 0.0; 1.0 5.97; 2.5 14.3; 5.0 26.2; 7.5 35.8; 10.0 43.1; 12.5 48.1; 15.0 51.2; 17.5 52.6; 20.0 52.8; 22.5 51.9; 25.0 50.3", "path_RPBE_strain_percent_and_stress_GPa": "0.0 -0.01; 1.0 5.13; 2.5 12.3; 5.0 22.5; 7.5 30.6; 10.0 36.7; 12.5 40.8; 15.0 43.3; 17.5 44.3; 20.0 44.2; 22.5 43.3", "at_the_highest_stress_r2SCAN": {"space_group": "R-3m (166)", "stresses_xx_yy_zz_yz_xz_xy_GPa_tension_positive": [0.0, 0.0, 50.3, 0.0, 0.0, 0.0], "bonds_in_the_cell_with_their_lengths_unstrained_and_here_ang": ["3 Ru–Ru: 2.68 to 2.98", "3 Ru–Ru: 2.68 to 2.62"], "structure": {"cell_ang": [[-1.31, -0.756, 2.573], [1.31, -0.756, 2.573], [0.0, 1.512, 2.573]], "atoms_ang": ["Ru 0.000 0.000 0.000"]}}, "run_times": ["r²SCAN relaxation of the crystal, in VASP, 2 runs (1 atoms): 88 to 188 s each on 16 vCPUs (AMD EPYC).", "r²SCAN relaxations along the path, in VASP (1 atoms): 783 s on 16 vCPUs (AMD EPYC).", "r²SCAN single point at the peak, and a trial of moments, in VASP (1 atoms): 324 s on 16 vCPUs (Intel Xeon).", "r²SCAN phonons and stiffness of the unstrained crystal, in VASP (32 atoms): 2,394 s on 32 vCPUs (AMD EPYC).", "r²SCAN phonons and stiffness of the strained crystal, in VASP, 4 runs (32 atoms): 2,695 to 4,269 s each on 32 vCPUs (AMD EPYC).", "PBEsol relaxation of the crystal, in VASP (1 atoms): 53 s on 16 vCPUs (AMD EPYC).", "PBEsol relaxations along the path, in VASP (1 atoms): 387 s on 16 vCPUs (AMD EPYC).", "RPBE relaxation of the crystal, in VASP (1 atoms): 28 s on 16 vCPUs (AMD EPYC).", "RPBE relaxations along the path, in VASP (1 atoms): 334 s on 16 vCPUs (AMD EPYC)."]}